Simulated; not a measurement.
{"property": "segregation of a dopant, solute or vacancy to a planar fault", "host": "GaN", "host_structure": "wurtzite", "fault": "inversion domain boundary of the type IDB* on (1 0 -1 0)", "guest": "interstitial Li, at a charge of +1", "series": ["Interstitials at the inversion domain boundary of the type IDB* on (1 0 -1 0) in wurtzite GaN"], "definition": "A segregation energy is that of the cell with the guest at a site, less that with it at the reference, 5.5 Å from the fault's middle. A negative one means that the fault binds the guest. The two elements change places across the boundary, and one side is shifted by c/2, so that as built no like atoms bond. The cell has a uniform background of opposite charge, and no free carriers. The record is for this charge alone, which needn't be the stable one.", "method": "r²SCAN, with plane waves and PAW, in a fixed periodic cell of 288 sites, in which the faults lie 17 Å apart and the guest 9.6 Å from its images. The learned potential PET-MAD, which knows no charge, relaxed 41 starts, in the empty spheres and bonds near the fault and far from it. r²SCAN relaxed every atom from 19 starts, among them the potential's lowest forms, shaken and without symmetry. The plane waves faded out smoothly about a cutoff of 510 eV, with Gaussian smearing of 0.01 eV, and energies are taken to zero width. The k-mesh was 2×2×1, shifted off Γ. The DFT code's search for lower electronic states ran on each final structure, and included magnetic ones. HSE06 and PBEsol repeated the main sites as single points on r²SCAN's structures, at 480 and 480 eV. The structures were scaled by 1.000 for PBEsol, which brings the pure host to that functional's own volume. There is no spin–orbit coupling, and no vibration or temperature. Neighbours are listed out to 2.37 Å, or to 1.22 times the nearest one's distance if that is more.", "known_errors": "No segregation energy has been checked against a measurement. Wider or longer cells moved ten guests' energies by 0.003 eV (3%) on average, and at most by 0.019. A search with about three times the starts, and harder shakes, changed one of 32 cases drawn at random by over 0.01 eV: an interstitial H, by 0.08. None of those guests had a lone pair.", "segregation_energy_on_the_lowest_site_found_in_the_fault's_own_layers_eV": {"r2SCAN": -0.37, "HSE06": -0.349, "PBEsol": -0.362}, "agreement": "The methods agree on the sign. They span 0.021, or 6% of their mean size.", "sites": [{"height_ang": 0.0, "segregation_energy_eV": {"r2SCAN": -0.37, "HSE06": -0.349, "PBEsol": -0.362}, "r2SCAN": {"neighbours_ang": "2 N at 2.080, 2 Ga at 2.256, 4 N at 2.382", "bader_charge_e": 0.87, "gap_on_a_mesh_that_misses_the_band_edges_eV": 3.0}}, {"height_ang": 0.0, "segregation_energy_eV": {"r2SCAN": 0.324}, "r2SCAN": {"neighbours_ang": "4 N at 2.089, 4 Ga at 2.232, 2 N at 2.402, 2 Ga at 2.541", "bader_charge_e": 0.86, "gap_on_a_mesh_that_misses_the_band_edges_eV": 2.97}}, {"height_ang": -2.78, "segregation_energy_eV": {"r2SCAN": -0.024}, "r2SCAN": {"neighbours_ang": "1 N at 1.921, 2 N at 1.941, 2 Ga at 2.323, 1 Ga at 2.341", "bader_charge_e": 0.85, "gap_on_a_mesh_that_misses_the_band_edges_eV": 2.98}}, {"height_ang": 2.8, "segregation_energy_eV": {"r2SCAN": 0.036}, "r2SCAN": {"neighbours_ang": "1 N at 1.946, 2 N at 1.961, 1 Ga at 2.297, 2 Ga at 2.309", "bader_charge_e": 0.85, "gap_on_a_mesh_that_misses_the_band_edges_eV": 2.99}}, {"height_ang": -5.54, "role": "the reference", "stands_at_eV": 0.0, "r2SCAN": {"neighbours_ang": "3 N at 1.947, 3 Ga at 2.320", "bader_charge_e": 0.85, "gap_on_a_mesh_that_misses_the_band_edges_eV": 3.0}}, {"height_ang": 8.29, "segregation_energy_eV": {"r2SCAN": 0.001}, "r2SCAN": {"neighbours_ang": "3 N at 1.945, 3 Ga at 2.322", "bader_charge_e": 0.85, "gap_on_a_mesh_that_misses_the_band_edges_eV": 3.01}}], "clean_fault_r2SCAN": {"energy_mJ_per_m2": 323, "expansion_along_the_normal_ang": 0.044, "volume_for_each_site_ang3": 11.41}, "perfect_crystal_r2SCAN": {"space_group": "P6_3mc (186)", "unstrained_cell_to_which_the_indices_refer": {"a_ang": 3.184, "b_ang": 3.184, "c_ang": 5.184, "alpha": 90.0, "beta": 90.0, "gamma": 120.0}, "bulk_modulus_at_fixed_shape_and_sites_GPa": 197, "unstrained_gap_eV": 2.37}, "structures_r2SCAN": {"about": "The atoms are those nearest the guest, in Å from it, with z along the fault's normal.", "cell_ang": [[9.551, 0.0, 0.0], [0.0, 10.369, 0.0], [0.0, 0.0, 33.174]], "at_a_height_of_0.0_ang": ["Li 0.000 0.000 0.000", "N 0.002 -0.967 -1.842", "N 0.002 0.967 1.842", "Ga 0.002 -1.022 2.011", "Ga 0.002 1.022 -2.011", "N -1.553 -1.534 0.952", "N -1.553 1.534 -0.952", "N 1.557 -1.534 0.952", "N 1.557 1.534 -0.952", "Ga -1.622 -1.686 -1.025", "Ga -1.622 1.686 1.025", "Ga 1.626 -1.686 -1.025", "Ga 1.626 1.686 1.025"], "at_the_reference": ["Li 0.000 0.000 0.000", "N 0.000 0.732 -1.802", "N -1.563 0.731 0.905", "N 1.563 0.731 0.905", "Ga -1.670 -1.279 0.977", "Ga 0.000 -1.276 -1.938", "Ga 1.670 -1.279 0.977", "Ga 1.654 1.448 -0.958", "Ga -1.653 1.448 -0.958", "Ga 0.000 1.448 1.917", "N 1.579 -1.823 -0.907", "N -1.579 -1.823 -0.907", "N 0.000 -1.828 1.831"]}, "run_times": ["r²SCAN relaxation of the perfect crystal, in the DFT code (4 atoms): 12 s on 8 vCPUs (AMD EPYC).", "a search of a boundary's structures on the learned potential PET-MAD (48 atoms): 48 s on 16 vCPUs (AMD EPYC).", "r²SCAN relaxation of a fault, with single points of it and of the perfect crystal, in the DFT code (48 atoms): 442 s on 16 vCPUs (AMD EPYC).", "a search of a guest's sites and forms on the learned potential PET-MAD (288 atoms): 400 s on 16 vCPUs (AMD EPYC).", "r²SCAN runs of the wide cell without a guest, in the DFT code, 2 runs (288 atoms): 36 to 311 s each on 16 vCPUs (AMD EPYC, Intel Xeon).", "r²SCAN relaxation and single point of a guest at one site, in the DFT code, 19 runs (289 atoms): 567 to 2,053 s each on 16 vCPUs (AMD EPYC, Intel Xeon).", "HSE06 single points on r²SCAN's structures, in the DFT code (289 atoms): 4,358 s on 32 vCPUs (Intel Xeon).", "PBEsol search for the perfect crystal's volume, in the DFT code (4 atoms): 4 s on 8 vCPUs (AMD EPYC).", "PBEsol single points on r²SCAN's structures, in the DFT code, 2 runs (289 atoms): 451 to 945 s each on 16 vCPUs (AMD EPYC 9755, Intel Xeon)."]}